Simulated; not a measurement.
{"formula": "Pb4Zr2Ta2O13", "space_group": "P1", "property": "effective masses", "method": {"name": "r²SCAN without spin–orbit coupling or phonons, as the bare bands' conductivity masses, averaged over each edge's carriers at 300 K", "program": "The DFT code and BoltzTraP2 26.3.1"}, "notes": ["A carrier's mass is the harmonic mean over directions.", "The distance to the next band is the least at one k-point, among the states within 0.1 eV of the edge.", "Spin–orbit coupling on its heavy atoms can change the masses markedly.", "Coordinates of k are in the reciprocal axes of the conventional cell.", "The remaining notes are on the crystal's structure and ground state.", "The gap in r²SCAN is typically 20 to 30% too narrow, by our tests.", "With spin–orbit coupling a gap in r²SCAN is usually too narrow, so it needn't be nearer the real one than the gap without."], "caution": "Some of these results are doubtful; see the notes after them.", "values": {"electron_mass_mₑ": 0.41, "electron_masses_by_direction_mₑ": {"at 34° from the normal to the ac plane": 0.37, "at 40° from b": 0.41, "at 10° from a": 0.45}, "electron_density_of_states_mass_mₑ": 0.4, "effective_density_of_conduction_states_at_300_K_per_cm3": 6.4e+18, "conduction_bottom_at": "Γ", "distance_to_the_next_conduction_band_eV": 2.2, "hole_mass_mₑ": 3.4, "hole_masses_by_direction_mₑ": {"at 33° from the normal to the ac plane": 2.0, "at 40° from b": 4.4, "at 10° from a": 6.8}, "hole_density_of_states_mass_mₑ": 6.6, "effective_density_of_valence_states_at_300_K_per_cm3": 4.3e+20, "valence_top_at": "zone-boundary point k = (0, 0.5, 0)", "distance_to_the_next_valence_band_eV": 0.01}, "structure": {"cell": {"a": 7.605, "b": 7.61, "c": 7.609, "alpha": 90.02, "beta": 119.96, "gamma": 119.99}, "sites": [["Pb", "1a", 0, 0, 0], ["Pb", "1a", -0.0403, 0.48, 0.0283], ["Pb", "1a", 0.4498, 0.5188, -0.0183], ["Pb", "1a", 0.502, 0.5006, 0.5016], ["Zr", "1a", -0.0349, 0.4975, 0.5009], ["Zr", "1a", 0.4647, 0.9978, 0.0011], ["Ta", "1a", -0.0302, 1.0023, 0.4966], ["Ta", "1a", 0.4717, 0.9953, 0.5045], ["O", "1a", 0.0964, 0.3035, 0.5743], ["O", "1a", 0.1915, 0.0538, 0.8155], ["O", "1a", 0.2107, 0.0564, 0.4413], ["O", "1a", 0.2268, 0.3699, 0.1323], ["O", "1a", 0.218, 0.6873, 0.424], ["O", "1a", 0.2295, 0.6672, 0.8309], ["O", "1a", 0.3264, 0.9451, 0.1889], ["O", "1a", 0.6009, 0.0706, 0.8088], ["O", "1a", 0.6888, 0.3074, 0.5497], ["O", "1a", 0.7112, 0.9386, 0.5596], ["O", "1a", 0.7164, 0.9237, 0.195], ["O", "1a", 0.7357, 0.32, 0.1783], ["O", "1a", 0.8217, 0.6832, 0.4454]], "relaxed_in": "r²SCAN", "starting_structure": "a guess, made by putting other elements into another crystal's structure, and relaxing or resizing it with learned potentials"}, "ground_state": {"method": "r²SCAN", "program": "dft", "energy_above_hull_meV_per_atom": 0, "magnetic_order": "none"}, "notes_on_the_results": {"notes": ["The remaining notes are on the crystal's structure and ground state.", "The crystal's relaxation moved far from the starting structure.", "The crystal's structure is within 0.1 Å of space group Cm."], "on_the_method": {"known_error": "We have no test on bands as narrow as its holes', whose masses depend strongly on the functional, and whose real carriers often hop as small polarons, while in our tests the electrons' masses of 12 semiconductors were 8% off HSE06's."}}, "run_times": {"this_property": ["r²SCAN single point with band energies, 5 runs (21 atoms, 3×3×3 k-mesh): from 42 s (bands at 112 k-points) to 1.8 min (bands at 320 k-points) on 16 vCPUs (Intel Xeon), summing to 6.9 min.", "BoltzTraP2, band interpolation and Boltzmann transport (21 atoms, 9 bands, 639 irreducible k-points): 11 s on 4 vCPUs (AMD EPYC).", "Together these used 1.8 vCPU-hours."]}}